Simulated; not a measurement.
{"material": "F-43m GaP(110) on Pm-3m Ca₃SnO(110)", "family": "junctions of semiconductors and insulators", "design": {"substrate": "Ca3SnO", "film": "GaP", "fit": 1}, "method": "One abrupt interface between two stoichiometric slabs in vacuum, at 0 K, with the film strained to the substrate. Indices are on the axes of each space group's standard setting. Each crystal was relaxed beforehand in r²SCAN+rVV10 in VASP. The learned potential PET-MAD ranked its faces and endings, and with D3 chose the arrangement, and but for magnetic metals and some other magnets set the film's thinning and inner displacements and each slab's far face, which DFT holds as they are. r²SCAN+rVV10 in our DFT code (PAW, 480 eV, dipole correction) relaxed up to 6 Å on each side of the interface, and the same atoms of each slab alone, for up to three pairs of endings. The values are those of the pair with the highest work of separation less the cost of its two cuts, which is the potential's less what the bare slabs gain in DFT. Band edges are those of the unstrained bulk crystals in HSE06, plus any spin–orbit shift from r²SCAN in VASP, lined up by the atoms' potentials in each slab's middle, and followed to the interface along any field there.", "check_against_measurements": {"summary": "The valence offsets were compared with published measurements on 103 pairs, whatever face was measured, and the conduction offsets on 40, many of them derived from measured gaps. They were 0.91 and 0.93 eV off (root mean square). Half of the valence offsets were within 0.38 eV, but 19 missed by over 1 eV, and the worst by 3.9 eV. Sorted afterwards, those with a face that is said to be made neutral by a partly filled plane, or with a warning of a field, did no better than predicting no change, and those with a gap of over 6 eV were about 1.2 eV off. The work and the dipole are unchecked. About a fifth of the library was added after this comparison: most of its magnets, ordered alloys and semimetals, every crystal of over 24 atoms, and those with Pr, Nd or a noble gas.", "properties": {"valence offset": {"bar": "missed, with a mean error in a change of 0.92 eV, against a bar of 0.35 and 1.76 for predicting no change", "least_change_taken_as_resolved": "0.95 eV"}, "conduction offset": {"bar": "missed, with a mean error in a change of 0.70 eV, against a bar of 0.35 and 1.42 for predicting no change", "least_change_taken_as_resolved": "0.95 eV"}}}, "known_limit": "Our DFT code often warns that a k-mesh, which is shifted off Γ, lacks the crystal's symmetry. For 107 bulk crystals with that warning, the HSE06 gaps were within 0.1 eV of VASP's. Its effect on the slabs is untested.", "warnings": ["Nothing tests how far the two crystals would react in time, or whether this interface could be grown. Other faces, endings or oxygen contents can give very different values."], "caution": "Some of these results are doubtful; see the notes after them.", "substrate": {"formula": "Ca3SnO", "space_group": "Pm-3m", "lattice_lengths_A": [4.809, 4.809, 4.809], "face": "(110)", "cells_in_the_ending": 1, "outer_planes_before_relaxing": "Ca, CaSnO at 1.7 Å (the cut goes through a plane of Ca₂, and leaves it partly filled, with Ca)", "on_the_relaxed_bare_face": "each element's outermost atom lies at a depth of 0.0 Å for Ca, 1.4 Å for O and 1.4 Å for Sn", "hse06_gap_eV": 0.24, "r2scan_rvv10_gap_without_spin_orbit_coupling_eV": 0.12, "spin_orbit_coupling_included": true, "bare_ionisation_energy_eV": 1.86, "bare_electron_affinity_eV": 1.62}, "film": {"formula": "GaP", "space_group": "F-43m", "lattice_lengths_A": [5.434, 5.434, 5.434], "face": "(110)", "cells_in_the_ending": 1, "outer_planes_before_relaxing": "GaP, GaP at 1.9 Å", "on_the_relaxed_bare_face": "each element's outermost atom lies at a depth of 0.0 Å for P and 0.6 Å for Ga", "note": "The lattice lengths are the unstrained crystal's, and the bare levels the strained film's.", "hse06_gap_eV": 2.21, "r2scan_rvv10_gap_without_spin_orbit_coupling_eV": 1.79, "spin_orbit_coupling_included": true, "bare_ionisation_energy_eV": 5.8, "bare_electron_affinity_eV": 3.59}, "fit": "3 cells of GaP(110) on 2 of Ca₃SnO(110), with [1-1-2] along [1-10], in 65.4 Å² and 130 atoms; the film is strained by +2.2% and +2.2% in the plane and −0.9% along its normal", "values": {"valence_offset_eV": -1.84, "conduction_offset_eV": 0.13, "work_of_separation_J_per_m2": 1.12, "shortest_distance_across_A": 2.73, "interface_dipole_eV": 2.1, "alignment": "between types I and II, as the two conduction edges are nearly level"}, "standard_errors": {}, "definitions": {"valence_offset_eV": "The film's valence edge less the substrate's.", "conduction_offset_eV": "The film's conduction edge less the substrate's.", "work_of_separation_J_per_m2": "The energy to part the interface into two relaxed slabs, with the film still strained.", "shortest_distance_across_A": "The shortest distance between an atom of the substrate and one of the film.", "interface_dipole_eV": "How far joining raises the film's levels against the substrate's, from where a common vacuum level puts them."}, "search": ["the learned potential PET-MAD, with D3's dispersion, relaxed 32 placings, and has a work of separation of 1.21 J/m² for this one", "Ca₃SnO ends, before relaxing and in one cell of its face, in Ca, CaSnO at 1.7 Å (the cut goes through a plane of Ca₂, and leaves it partly filled, with Ca)", "GaP ends, before relaxing and in one cell of its face, in GaP, GaP at 1.9 Å"], "other_endings": [], "bonding": "shortest distance across 2.73 Å (P–Ca, the film's atom first); contacts within 1.17 times their covalent radii and 0.7 Å of both atoms' shortest: P–Ca 6.1 per nm² at 2.73–3.16 Å, Ga–Sn 3.1 per nm² at 2.85–2.91 Å, Ga–Ca 7.6 per nm² at 2.93–3.38 Å", "structure": {"cell_A": [[0.0, 6.801, 0.0], [-9.618, 0.0, 0.0], [0.0, 0.0, 56.0]], "symbols": "Ca Ca Sn O Ca Ca Ca Sn O Ca Ca Ca Sn O Ca Ca Ca Sn O Ca Ca Ca Sn O Ca Ca Ca Sn O Ca Ca Ca Sn O Ca Ca Ca Sn O Ca Ca Ca Sn O Ca Ca Ca Sn O Ca Ca Ca Sn O Ca Ca Ca Sn O Ca Ca Ca Sn O Ca Ca Ca Sn O Ca Ga P Ga P Ga P Ga P Ga P Ga P Ga P Ga P Ga P Ga P Ga P Ga P Ga P Ga P Ga P Ga P Ga P Ga P Ga P Ga P Ga P Ga P Ga P Ga P Ga P Ga P Ga P Ga P Ga P Ga P", "substrate_atoms": 70, "positions_from_the_learned_potential_A": [[-2.41, 5.44, 7.14], [-4.81, 3.31, 8.45], [-4.81, 6.73, 8.55], [-2.41, 3.6, 8.5], [-2.41, 1.62, 9.99], [-2.41, 5.02, 10.33], [-4.81, 0.03, 11.89], [-4.81, 3.36, 11.91], [-2.41, 6.8, 11.92], [-2.4, 5.1, 13.58], [-2.4, 1.7, 13.58], [-4.81, 3.4, 15.28], [-4.81, 0.0, 15.28], [-2.4, 3.4, 15.28], [-2.4, 1.7, 16.98], [-2.4, 5.1, 16.98], [-4.81, 0.0, 18.68], [-4.81, 3.4, 18.68], [-2.4, 0.0, 18.68], [-2.4, 5.1, 20.38], [-2.4, 1.7, 20.38], [-4.81, 3.4, 22.08], [-4.81, 0.0, 22.08], [-2.4, 3.4, 22.08], [-2.4, 1.7, 23.78], [-2.4, 5.1, 23.78], [-4.81, 6.77, 25.49], [-4.78, 3.37, 25.44], [-2.42, 0.01, 25.47], [-2.36, 5.1, 27.1], [-2.39, 1.75, 27.41], [-4.79, 3.41, 28.86], [-4.88, 6.69, 28.88], [-2.33, 3.62, 28.82], [-2.32, 5.33, 30.35], [-7.22, 5.44, 7.14], [-0.0, 3.31, 8.45], [-0.0, 6.73, 8.55], [-7.22, 3.6, 8.5], [-7.21, 1.62, 9.99], [-7.21, 5.02, 10.33], [-0.0, 0.03, 11.89], [-0.0, 3.36, 11.91], [-7.22, 6.8, 11.92], [-7.21, 5.1, 13.58], [-7.21, 1.7, 13.58], [0.0, 3.4, 15.28], [0.0, 0.0, 15.28], [-7.21, 3.4, 15.28], [-7.21, 1.7, 16.98], [-7.21, 5.1, 16.98], [0.0, 0.0, 18.68], [0.0, 3.4, 18.68], [-7.21, 0.0, 18.68], [-7.21, 5.1, 20.38], [-7.21, 1.7, 20.38], [0.0, 3.4, 22.08], [0.0, 0.0, 22.08], [-7.21, 3.4, 22.08], [-7.21, 1.7, 23.78], [-7.21, 5.1, 23.78], [-0.01, 0.03, 25.45], [-0.0, 3.44, 25.44], [-7.22, 6.78, 25.41], [-7.23, 5.06, 27.28], [-7.21, 1.7, 27.07], [-9.53, 3.46, 29.05], [-9.56, 0.14, 28.68], [-7.19, 3.21, 28.71], [-7.05, 1.63, 30.36], [-6.35, 1.75, 48.27], [-5.4, 6.5, 48.86], [-6.13, 5.46, 46.85], [-5.31, 3.21, 46.78], [-6.14, 2.05, 44.86], [-5.33, 6.59, 44.89], [-6.13, 5.46, 42.98], [-5.32, 3.21, 42.98], [-6.13, 2.06, 41.08], [-5.32, 6.61, 41.08], [-6.13, 5.46, 39.17], [-5.32, 3.21, 39.17], [-6.13, 2.06, 37.27], [-5.32, 6.61, 37.27], [-6.15, 5.49, 35.36], [-5.32, 3.24, 35.4], [-6.14, 2.08, 33.55], [-5.38, 6.64, 33.41], [-6.09, 5.57, 31.32], [-5.28, 3.34, 31.68], [-9.56, 4.02, 48.27], [-8.61, 1.96, 48.86], [-9.34, 0.92, 46.85], [-8.52, 5.48, 46.78], [-9.34, 4.31, 44.86], [-8.54, 2.06, 44.89], [-9.34, 0.92, 42.98], [-8.52, 5.47, 42.98], [-9.34, 4.33, 41.08], [-8.52, 2.07, 41.08], [-9.34, 0.92, 39.17], [-8.52, 5.47, 39.17], [-9.34, 4.33, 37.27], [-8.52, 2.07, 37.27], [-9.31, 0.91, 35.34], [-8.51, 5.45, 35.37], [-9.18, 4.29, 33.43], [-8.53, 1.98, 33.32], [-9.59, 0.67, 31.49], [-8.59, 5.28, 31.4], [-3.15, 6.28, 48.27], [-2.19, 4.23, 48.86], [-2.93, 3.19, 46.85], [-2.11, 0.94, 46.78], [-2.93, 6.58, 44.86], [-2.12, 4.32, 44.89], [-2.92, 3.19, 42.98], [-2.11, 0.94, 42.98], [-2.92, 6.59, 41.08], [-2.11, 4.34, 41.08], [-2.92, 3.19, 39.17], [-2.11, 0.94, 39.17], [-2.92, 6.59, 37.27], [-2.11, 4.34, 37.27], [-2.92, 3.19, 35.41], [-2.09, 0.96, 35.41], [-3.01, 6.64, 33.57], [-2.0, 4.44, 33.52], [-3.12, 2.9, 32.25], [-2.28, 0.93, 31.63]], "relaxed_positions_A": [[-2.41, 5.44, 7.14], [-4.81, 3.31, 8.45], [-4.81, 6.73, 8.55], [-2.41, 3.6, 8.5], [-2.41, 1.62, 9.99], [-2.41, 5.02, 10.33], [-4.81, 0.03, 11.89], [-4.81, 3.36, 11.91], [-2.41, 6.8, 11.92], [-2.4, 5.1, 13.58], [-2.4, 1.7, 13.58], [-4.81, 3.4, 15.28], [-4.81, 0.0, 15.28], [-2.4, 3.4, 15.28], [-2.4, 1.7, 16.98], [-2.4, 5.1, 16.98], [-4.81, 0.0, 18.68], [-4.81, 3.4, 18.68], [-2.4, 0.0, 18.68], [-2.4, 5.1, 20.38], [-2.4, 1.7, 20.38], [-4.81, 3.4, 22.08], [-4.81, 0.0, 22.08], [-2.4, 3.4, 22.08], [-2.4, 1.7, 23.78], [-2.4, 5.1, 23.78], [-4.82, 6.78, 25.48], [-4.79, 3.37, 25.47], [-2.42, 0.02, 25.49], [-2.38, 5.09, 27.09], [-2.37, 1.77, 27.36], [-4.79, 3.39, 28.86], [-4.94, 6.68, 28.89], [-2.35, 3.63, 28.82], [-2.35, 5.35, 30.33], [-7.22, 5.44, 7.14], [-0.0, 3.31, 8.45], [-0.0, 6.73, 8.55], [-7.22, 3.6, 8.5], [-7.21, 1.62, 9.99], [-7.21, 5.02, 10.33], [-0.0, 0.03, 11.89], [-0.0, 3.36, 11.91], [-7.22, 6.8, 11.92], [-7.21, 5.1, 13.58], [-7.21, 1.7, 13.58], [0.0, 3.4, 15.28], [0.0, 0.0, 15.28], [-7.21, 3.4, 15.28], [-7.21, 1.7, 16.98], [-7.21, 5.1, 16.98], [0.0, 0.0, 18.68], [0.0, 3.4, 18.68], [-7.21, 0.0, 18.68], [-7.21, 5.1, 20.38], [-7.21, 1.7, 20.38], [0.0, 3.4, 22.08], [0.0, 0.0, 22.08], [-7.21, 3.4, 22.08], [-7.21, 1.7, 23.78], [-7.21, 5.1, 23.78], [-0.0, 0.03, 25.44], [-0.01, 3.45, 25.45], [-7.21, 6.79, 25.42], [-7.22, 5.05, 27.26], [-7.23, 1.7, 27.06], [-9.53, 3.49, 29.0], [-9.58, 0.14, 28.66], [-7.19, 3.2, 28.71], [-7.06, 1.64, 30.35], [-6.34, 1.73, 48.32], [-5.39, 6.48, 48.91], [-6.12, 5.44, 46.9], [-5.3, 3.19, 46.83], [-6.12, 2.03, 44.91], [-5.31, 6.57, 44.95], [-6.11, 5.44, 43.03], [-5.3, 3.19, 43.03], [-6.11, 2.04, 41.13], [-5.3, 6.59, 41.13], [-6.11, 5.44, 39.22], [-5.3, 3.19, 39.22], [-6.11, 2.04, 37.32], [-5.3, 6.59, 37.32], [-6.13, 5.47, 35.39], [-5.31, 3.22, 35.44], [-6.14, 2.06, 33.57], [-5.37, 6.61, 33.45], [-6.07, 5.55, 31.33], [-5.26, 3.31, 31.7], [-9.54, 4.0, 48.32], [-8.59, 1.94, 48.91], [-9.32, 0.9, 46.9], [-8.51, 5.46, 46.83], [-9.33, 4.3, 44.91], [-8.52, 2.04, 44.95], [-9.32, 0.91, 43.03], [-8.51, 5.46, 43.03], [-9.32, 4.31, 41.13], [-8.51, 2.06, 41.13], [-9.32, 0.91, 39.22], [-8.51, 5.46, 39.22], [-9.32, 4.31, 37.32], [-8.51, 2.06, 37.32], [-9.29, 0.88, 35.37], [-8.5, 5.43, 35.43], [-9.16, 4.26, 33.48], [-8.52, 1.95, 33.37], [-9.57, 0.62, 31.47], [-8.59, 5.23, 31.46], [-3.13, 6.26, 48.32], [-2.18, 4.21, 48.91], [-2.91, 3.17, 46.9], [-2.09, 0.93, 46.83], [-2.92, 6.56, 44.91], [-2.11, 4.3, 44.95], [-2.91, 3.17, 43.03], [-2.09, 0.92, 43.03], [-2.91, 6.57, 41.13], [-2.09, 4.32, 41.13], [-2.91, 3.17, 39.22], [-2.09, 0.92, 39.22], [-2.91, 6.57, 37.32], [-2.09, 4.32, 37.32], [-2.91, 3.17, 35.44], [-2.08, 0.93, 35.45], [-3.0, 6.62, 33.6], [-1.99, 4.42, 33.57], [-3.09, 2.91, 32.24], [-2.25, 0.92, 31.68]], "largest_force_eV_per_A": 0.015}, "notes_on_the_results": {"warnings": ["Ca₃SnO's bare levels, and so the dipole, are those of its partly filled plane, and may be far from a real surface's. So may the line-up, where the crystals hardly bond.", "r²SCAN all but closes Ca₃SnO's gap, so its edges are less sure.", "The joined cell has rearranged, moving an atom of Ca in Ca₃SnO by 3.3 Å, and another search could end elsewhere."]}, "run_times": ["structure search with the learned potential PET-MAD and D3 (130 atoms): 209 s on 16 vCPUs (AMD EPYC).", "r²SCAN+rVV10 potentials and edges of a bulk crystal in our DFT code, 2 runs (2 to 5 atoms): 3 to 4 s each on 16 vCPUs (AMD EPYC).", "HSE06 band edges of a bulk crystal in our DFT code, 2 runs (2 to 5 atoms): 8 s each on 16 vCPUs (AMD EPYC, Intel Xeon).", "r²SCAN+rVV10 relaxation of a slab in our DFT code, 3 runs (60 to 130 atoms): 61 to 791 s each on 16 vCPUs (AMD EPYC, Intel Xeon).", "r²SCAN+rVV10 single point of a slab in our DFT code, 3 runs (60 to 130 atoms): 45 to 288 s each on 16 vCPUs (AMD EPYC, Intel Xeon)."]}